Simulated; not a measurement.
{"material": "Pbam Pb₃O₄(100) on F-43m SiGe(110)", "family": "junctions of semiconductors and insulators", "design": {"substrate": "SiGe", "film": "Pb3O4", "fit": 1}, "method": "One abrupt interface between two stoichiometric slabs in vacuum, at 0 K, with the film strained to the substrate. Indices are on the axes of each space group's standard setting. Each crystal was relaxed beforehand in r²SCAN+rVV10 in VASP. The learned potential PET-MAD ranked its faces and endings, and with D3 chose the arrangement, and but for magnetic metals and some other magnets set the film's thinning and inner displacements and each slab's far face, which DFT holds as they are. r²SCAN+rVV10 in our DFT code (PAW, 480 eV, dipole correction) relaxed up to 6 Å on each side of the interface, and the same atoms of each slab alone, for up to three pairs of endings. The values are those of the pair with the highest work of separation less the cost of its two cuts, which is the potential's less what the bare slabs gain in DFT. Band edges are those of the unstrained bulk crystals in HSE06, plus any spin–orbit shift from r²SCAN in VASP, lined up by the atoms' potentials in each slab's middle, and followed to the interface along any field there.", "check_against_measurements": {"summary": "The valence offsets were compared with published measurements on 103 pairs, whatever face was measured, and the conduction offsets on 40, many of them derived from measured gaps. They were 0.91 and 0.93 eV off (root mean square). Half of the valence offsets were within 0.38 eV, but 19 missed by over 1 eV, and the worst by 3.9 eV. Sorted afterwards, those with a face that is said to be made neutral by a partly filled plane, or with a warning of a field, did no better than predicting no change, and those with a gap of over 6 eV were about 1.2 eV off. The work and the dipole are unchecked. About a fifth of the library was added after this comparison: most of its magnets, ordered alloys and semimetals, every crystal of over 24 atoms, and those with Pr, Nd or a noble gas.", "properties": {"valence offset": {"bar": "missed, with a mean error in a change of 0.92 eV, against a bar of 0.35 and 1.76 for predicting no change", "least_change_taken_as_resolved": "0.95 eV"}, "conduction offset": {"bar": "missed, with a mean error in a change of 0.70 eV, against a bar of 0.35 and 1.42 for predicting no change", "least_change_taken_as_resolved": "0.95 eV"}}}, "known_limit": "Our DFT code often warns that a k-mesh, which is shifted off Γ, lacks the crystal's symmetry. For 107 bulk crystals with that warning, the HSE06 gaps were within 0.1 eV of VASP's. Its effect on the slabs is untested.", "warnings": ["Nothing tests how far the two crystals would react in time, or whether this interface could be grown. Other faces, endings or oxygen contents can give very different values."], "caution": "Some of these results are doubtful; see the notes after them.", "substrate": {"formula": "SiGe", "space_group": "F-43m", "lattice_lengths_A": [5.53, 5.53, 5.53], "face": "(110)", "cells_in_the_ending": 1, "outer_planes_before_relaxing": "SiGe, SiGe at 2.0 Å", "on_the_relaxed_bare_face": "each element's outermost atom lies at a depth of 0.0 Å for Ge and 0.8 Å for Si", "hse06_gap_eV": 1.01, "r2scan_rvv10_gap_without_spin_orbit_coupling_eV": 0.72, "spin_orbit_coupling_included": true, "bare_ionisation_energy_eV": 5.11, "bare_electron_affinity_eV": 4.1}, "film": {"formula": "Pb3O4", "space_group": "Pbam", "lattice_lengths_A": [6.808, 9.883, 3.439], "face": "(100)", "cells_in_the_ending": 1, "outer_planes_before_relaxing": "O₂, Pb₃ at 1.1 Å, O₂ at 2.2 Å", "on_the_relaxed_bare_face": "each element's outermost atom lies at a depth of 0.0 Å for O and 1.0 Å for Pb", "note": "The lattice lengths are the unstrained crystal's, and the bare levels the strained film's.", "hse06_gap_eV": 1.74, "r2scan_rvv10_gap_without_spin_orbit_coupling_eV": 1.23, "spin_orbit_coupling_included": true, "bare_ionisation_energy_eV": 6.61, "bare_electron_affinity_eV": 4.87}, "fit": "2 cells of Pb₃O₄(100) on 3 of SiGe(110), with [001] along [1-1-2], in 64.9 Å² and 176 atoms; the film is strained by −1.5% and −3.1% in the plane and +1.3% along its normal", "values": {"valence_offset_eV": -1.31, "conduction_offset_eV": -0.57, "work_of_separation_J_per_m2": 2.29, "shortest_distance_across_A": 1.62, "interface_dipole_eV": 0.2, "alignment": "staggered (type II), with the lower conduction edge in Pb₃O₄ and the higher valence edge in SiGe"}, "standard_errors": {}, "definitions": {"valence_offset_eV": "The film's valence edge less the substrate's.", "conduction_offset_eV": "The film's conduction edge less the substrate's.", "work_of_separation_J_per_m2": "The energy to part the interface into two relaxed slabs, with the film still strained.", "shortest_distance_across_A": "The shortest distance between an atom of the substrate and one of the film.", "interface_dipole_eV": "How far joining raises the film's levels against the substrate's, from where a common vacuum level puts them."}, "search": ["the learned potential PET-MAD, with D3's dispersion, relaxed 32 placings, and has a work of separation of 2.37 J/m² for this one", "SiGe ends, before relaxing and in one cell of its face, in SiGe, SiGe at 2.0 Å", "Pb₃O₄ ends, before relaxing and in one cell of its face, in O₂, Pb₃ at 1.1 Å, O₂ at 2.2 Å", "the far face of SiGe, away from the interface, is capped with hydrogen, which the count of atoms includes"], "other_endings": [], "bonding": "shortest distance across 1.62 Å (O–Si, the film's atom first); contacts within 1.17 times their covalent radii and 0.7 Å of both atoms' shortest: O–Si 3.1 per nm² at 1.62–1.64 Å, O–Ge 3.1 per nm² at 1.80–1.82 Å", "structure": {"cell_A": [[3.911, 5.53, 0.0], [-7.821, 5.53, 0.0], [0.0, 0.0, 61.44]], "symbols": "Ge Si Ge Si Ge Si Ge Si Ge Si Ge Si Ge Si Ge Si Ge Si Ge Si Ge Si Ge Si H H Ge Si Ge Si Ge Si Ge Si Ge Si Ge Si Ge Si Ge Si Ge Si Ge Si Ge Si Ge Si H H Ge Si Ge Si Ge Si Ge Si Ge Si Ge Si Ge Si Ge Si Ge Si Ge Si Ge Si Ge Si H H O O Pb Pb Pb O O O O Pb Pb Pb O O O O Pb Pb Pb O O O O Pb Pb Pb O O O O Pb Pb Pb O O O O Pb Pb Pb O O O O Pb Pb Pb O O O O Pb Pb Pb O O O O Pb Pb Pb O O O O Pb Pb Pb O O O O Pb Pb Pb O O O O Pb Pb Pb O O O O Pb Pb Pb O O O O Pb Pb Pb O O", "substrate_atoms": 78, "positions_from_the_learned_potential_A": [[-1.95, 8.28, 8.08], [0.01, 6.93, 8.07], [-3.9, 5.53, 10.0], [-5.86, 4.15, 10.0], [-1.95, 8.3, 11.96], [-3.91, 6.91, 11.95], [-3.91, 5.53, 13.91], [-1.96, 9.68, 13.91], [-1.96, 8.3, 15.87], [-3.91, 6.91, 15.87], [-3.91, 11.06, 17.82], [-1.96, 9.68, 17.82], [-1.96, 8.3, 19.78], [-3.91, 6.91, 19.78], [-3.91, 5.53, 21.73], [-1.96, 9.68, 21.73], [-1.96, 8.3, 23.69], [-3.91, 6.91, 23.69], [-3.91, 5.54, 25.68], [-5.86, 4.15, 25.64], [-1.96, 8.3, 27.59], [-3.93, 6.94, 27.65], [-3.89, 5.48, 29.59], [-1.91, 9.56, 29.62], [-1.95, 9.17, 6.83], [0.01, 6.05, 6.86], [-5.86, 8.28, 8.08], [-3.9, 6.93, 8.07], [-7.81, 5.53, 10.0], [1.96, 4.15, 10.0], [-5.86, 8.3, 11.96], [0.0, 1.38, 11.95], [0.0, 0.0, 13.91], [1.96, 4.15, 13.91], [1.96, 2.77, 15.87], [0.0, 1.38, 15.87], [-0.0, 5.53, 17.82], [1.96, 4.15, 17.82], [-5.87, 8.3, 19.78], [-0.0, 1.38, 19.78], [0.0, 0.0, 21.73], [1.96, 4.15, 21.73], [-5.87, 8.3, 23.69], [-0.0, 1.38, 23.69], [-7.82, 5.53, 25.65], [1.94, 4.17, 25.61], [1.94, 2.79, 27.53], [0.02, 1.36, 27.64], [-3.93, 11.0, 29.59], [1.86, 4.17, 29.46], [1.96, 3.64, 6.83], [-3.9, 6.05, 6.86], [-1.95, 2.75, 8.08], [0.01, 1.4, 8.07], [0.01, 5.53, 10.0], [-1.95, 4.15, 10.0], [-1.95, 2.77, 11.96], [0.0, 6.91, 11.95], [-0.0, 5.53, 13.91], [-1.96, 4.15, 13.91], [-1.96, 2.77, 15.87], [-0.0, 6.91, 15.87], [-3.91, 5.53, 17.82], [-1.96, 4.15, 17.82], [-1.96, 2.77, 19.78], [0.0, 6.91, 19.78], [-0.0, 5.53, 21.73], [-1.96, 4.15, 21.73], [-1.96, 2.77, 23.69], [0.0, 6.91, 23.69], [-0.01, 5.55, 25.67], [-1.95, 4.15, 25.65], [-1.96, 2.72, 27.58], [-0.05, 6.86, 27.7], [0.06, 5.74, 29.84], [-1.79, 4.45, 29.18], [-1.95, 3.64, 6.83], [0.01, 0.52, 6.86], [-3.93, 10.11, 54.61], [-2.54, 7.04, 54.51], [2.21, 5.78, 53.51], [-4.13, 8.18, 53.67], [-0.73, 7.83, 53.46], [2.15, 3.74, 52.5], [-2.42, 9.04, 52.45], [1.49, 6.29, 51.23], [-1.74, 6.5, 51.13], [3.27, 5.03, 50.13], [-0.2, 5.42, 50.09], [-1.73, 8.57, 50.08], [1.33, 4.33, 49.07], [0.07, 7.3, 48.98], [-3.84, 10.06, 47.79], [-2.59, 7.09, 47.69], [2.2, 5.79, 46.71], [-4.11, 8.18, 46.66], [-0.65, 7.8, 46.61], [2.17, 3.73, 45.62], [-2.43, 9.06, 45.53], [1.48, 6.29, 44.33], [-1.73, 6.5, 44.24], [3.26, 5.04, 43.25], [-0.2, 5.41, 43.21], [-1.71, 8.55, 43.16], [1.33, 4.33, 42.17], [0.07, 7.3, 42.08], [-3.84, 10.06, 40.89], [-2.59, 7.09, 40.79], [2.2, 5.79, 39.81], [-4.11, 8.18, 39.76], [-0.65, 7.8, 39.71], [2.17, 3.73, 38.73], [-2.43, 9.06, 38.63], [1.48, 6.29, 37.44], [-1.73, 6.5, 37.34], [3.33, 4.95, 36.74], [-0.19, 5.38, 36.39], [-1.68, 8.52, 36.14], [1.41, 4.35, 35.33], [0.1, 7.23, 35.19], [-3.68, 10.2, 34.28], [-2.4, 7.12, 33.62], [2.3, 5.53, 33.56], [-3.94, 8.2, 32.26], [-0.37, 7.72, 32.86], [1.83, 3.07, 30.65], [-1.78, 8.58, 30.88], [-5.88, 7.35, 54.61], [-4.5, 4.28, 54.51], [0.26, 3.01, 53.51], [-6.08, 5.41, 53.67], [-2.69, 5.07, 53.46], [0.2, 0.98, 52.5], [-4.38, 6.28, 52.45], [-0.47, 3.53, 51.23], [-3.69, 3.73, 51.13], [1.31, 2.26, 50.13], [-2.16, 2.65, 50.09], [-3.69, 5.8, 50.08], [-0.63, 1.56, 49.07], [-1.88, 4.53, 48.98], [-5.8, 7.3, 47.79], [-4.54, 4.33, 47.69], [0.24, 3.02, 46.71], [-6.07, 5.41, 46.66], [-2.61, 5.03, 46.61], [0.22, 0.97, 45.62], [-4.39, 6.29, 45.53], [-0.47, 3.53, 44.33], [-3.69, 3.73, 44.24], [1.31, 2.27, 43.25], [-2.16, 2.65, 43.21], [-3.66, 5.79, 43.16], [-0.63, 1.56, 42.17], [-1.88, 4.53, 42.08], [-5.8, 7.3, 40.89], [-4.54, 4.33, 40.79], [0.24, 3.02, 39.81], [-6.07, 5.41, 39.76], [-2.61, 5.03, 39.71], [0.22, 0.97, 38.73], [-4.39, 6.29, 38.63], [-0.47, 3.53, 37.44], [-3.69, 3.73, 37.34], [1.31, 2.12, 35.65], [-2.14, 2.66, 36.34], [-3.67, 5.8, 36.37], [-0.82, 1.6, 35.06], [-1.85, 4.57, 35.22], [-6.03, 7.52, 33.43], [-4.35, 4.27, 33.85], [0.15, 2.78, 32.06], [-6.03, 5.31, 32.71], [-2.4, 4.98, 32.98], [-0.27, 0.81, 31.14], [-3.84, 6.14, 31.25]], "relaxed_positions_A": [[-1.95, 8.28, 8.08], [0.01, 6.93, 8.07], [-3.9, 5.53, 10.0], [-5.86, 4.15, 10.0], [-1.95, 8.3, 11.96], [-3.91, 6.91, 11.95], [-3.91, 5.53, 13.91], [-1.96, 9.68, 13.91], [-1.96, 8.3, 15.87], [-3.91, 6.91, 15.87], [-3.91, 11.06, 17.82], [-1.96, 9.68, 17.82], [-1.96, 8.3, 19.78], [-3.91, 6.91, 19.78], [-3.91, 5.53, 21.73], [-1.96, 9.68, 21.73], [-1.96, 8.3, 23.69], [-3.91, 6.91, 23.69], [-3.9, 5.54, 25.67], [-5.86, 4.16, 25.63], [-1.97, 8.33, 27.59], [-3.93, 6.96, 27.61], [-3.9, 5.5, 29.56], [-1.9, 9.59, 29.62], [-1.95, 9.17, 6.83], [0.01, 6.05, 6.86], [-5.86, 8.28, 8.08], [-3.9, 6.93, 8.07], [-7.81, 5.53, 10.0], [1.96, 4.15, 10.0], [-5.86, 8.3, 11.96], [0.0, 1.38, 11.95], [0.0, 0.0, 13.91], [1.96, 4.15, 13.91], [1.96, 2.77, 15.87], [0.0, 1.38, 15.87], [0.0, 5.53, 17.82], [1.96, 4.15, 17.82], [-5.87, 8.3, 19.78], [0.0, 1.38, 19.78], [0.0, 0.0, 21.73], [1.96, 4.15, 21.73], [-5.87, 8.3, 23.69], [0.0, 1.38, 23.69], [-7.82, 5.53, 25.65], [1.95, 4.17, 25.6], [1.93, 2.79, 27.52], [0.03, 1.35, 27.63], [-3.94, 10.99, 29.61], [1.86, 4.15, 29.44], [1.96, 3.64, 6.83], [-3.9, 6.05, 6.86], [-1.95, 2.75, 8.08], [0.01, 1.4, 8.07], [0.01, 5.53, 10.0], [-1.95, 4.15, 10.0], [-1.95, 2.77, 11.96], [0.0, 6.91, 11.95], [0.0, 5.53, 13.91], [-1.96, 4.15, 13.91], [-1.96, 2.77, 15.87], [0.0, 6.91, 15.87], [-3.91, 5.53, 17.82], [-1.96, 4.15, 17.82], [-1.96, 2.77, 19.78], [0.0, 6.91, 19.78], [0.0, 5.53, 21.73], [-1.96, 4.15, 21.73], [-1.96, 2.77, 23.69], [0.0, 6.91, 23.69], [-0.0, 5.55, 25.67], [-1.95, 4.15, 25.65], [-1.95, 2.7, 27.62], [-0.06, 6.89, 27.68], [0.09, 5.75, 29.85], [-1.77, 4.5, 29.15], [-1.95, 3.64, 6.83], [0.01, 0.52, 6.86], [-3.93, 10.14, 54.56], [-2.54, 7.07, 54.46], [2.21, 5.8, 53.45], [-4.13, 8.2, 53.61], [-0.73, 7.86, 53.4], [2.15, 3.77, 52.44], [-2.42, 9.07, 52.39], [1.49, 6.32, 51.18], [-1.74, 6.53, 51.07], [3.27, 5.06, 50.08], [-0.2, 5.44, 50.04], [-1.73, 8.6, 50.03], [1.33, 4.35, 49.02], [0.07, 7.32, 48.92], [-3.84, 10.09, 47.73], [-2.59, 7.12, 47.64], [2.2, 5.82, 46.65], [-4.11, 8.2, 46.6], [-0.65, 7.82, 46.56], [2.18, 3.76, 45.57], [-2.43, 9.08, 45.47], [1.48, 6.32, 44.28], [-1.73, 6.52, 44.19], [3.26, 5.06, 43.2], [-0.2, 5.44, 43.16], [-1.71, 8.58, 43.1], [1.33, 4.35, 42.12], [0.07, 7.32, 42.03], [-3.84, 10.09, 40.83], [-2.59, 7.12, 40.74], [2.2, 5.82, 39.75], [-4.11, 8.2, 39.7], [-0.65, 7.82, 39.66], [2.18, 3.76, 38.67], [-2.43, 9.08, 38.57], [1.48, 6.32, 37.38], [-1.73, 6.52, 37.29], [3.34, 4.99, 36.6], [-0.19, 5.41, 36.33], [-1.67, 8.54, 36.01], [1.39, 4.39, 35.26], [0.11, 7.27, 35.14], [-3.7, 10.22, 34.24], [-2.36, 7.18, 33.57], [2.29, 5.58, 33.48], [-3.94, 8.25, 32.18], [-0.36, 7.8, 32.74], [1.81, 3.06, 30.66], [-1.78, 8.58, 30.88], [-5.88, 7.37, 54.56], [-4.5, 4.3, 54.46], [0.26, 3.04, 53.45], [-6.08, 5.44, 53.61], [-2.69, 5.1, 53.4], [0.2, 1.0, 52.44], [-4.38, 6.3, 52.39], [-0.47, 3.55, 51.18], [-3.69, 3.76, 51.07], [1.31, 2.29, 50.08], [-2.16, 2.68, 50.04], [-3.69, 5.83, 50.03], [-0.63, 1.59, 49.02], [-1.88, 4.56, 48.92], [-5.8, 7.33, 47.73], [-4.54, 4.35, 47.64], [0.24, 3.05, 46.65], [-6.07, 5.44, 46.6], [-2.61, 5.06, 46.56], [0.22, 0.99, 45.57], [-4.39, 6.32, 45.47], [-0.47, 3.55, 44.28], [-3.69, 3.76, 44.19], [1.31, 2.3, 43.2], [-2.16, 2.67, 43.16], [-3.66, 5.82, 43.1], [-0.63, 1.59, 42.12], [-1.88, 4.56, 42.03], [-5.8, 7.33, 40.83], [-4.54, 4.35, 40.74], [0.24, 3.05, 39.75], [-6.07, 5.44, 39.7], [-2.61, 5.06, 39.66], [0.22, 0.99, 38.67], [-4.39, 6.32, 38.57], [-0.47, 3.55, 37.38], [-3.69, 3.76, 37.29], [1.33, 2.17, 35.63], [-2.14, 2.69, 36.29], [-3.65, 5.81, 36.28], [-0.81, 1.6, 35.04], [-1.85, 4.6, 35.16], [-6.01, 7.53, 33.42], [-4.35, 4.34, 33.81], [0.15, 2.81, 32.06], [-6.03, 5.36, 32.66], [-2.4, 5.06, 32.9], [-0.35, 0.86, 31.14], [-3.83, 6.19, 31.22]], "largest_force_eV_per_A": 0.044}, "notes_on_the_results": {"warnings": ["Alone, the slab of SiGe has states deep in its gap, as a face that isn't fully reconstructed does. Its bare levels, the dipole and the work may therefore be far from a real surface's, and so may the line-up where the crystals hardly bond.", "The joined cell has rearranged, moving an atom of O in Pb₃O₄ by 1.4 Å, and another search could end elsewhere."]}, "run_times": ["structure search with the learned potential PET-MAD and D3 (176 atoms): 428 s on 16 vCPUs (AMD EPYC).", "r²SCAN+rVV10 potentials and edges of a bulk crystal in our DFT code, 2 runs (2 to 14 atoms): 3 to 8 s each on 16 vCPUs (AMD EPYC).", "HSE06 band edges of a bulk crystal in our DFT code, 2 runs (2 to 14 atoms): 4 to 11 s each on 16 vCPUs (AMD EPYC, Intel Xeon).", "r²SCAN+rVV10 relaxation of a slab in our DFT code, 3 runs (78 to 176 atoms): 123 to 925 s each on 16 vCPUs (Intel Xeon).", "r²SCAN+rVV10 single point of a slab in our DFT code, 3 runs (78 to 176 atoms): 60 to 255 s each on 16 vCPUs (Intel Xeon)."]}